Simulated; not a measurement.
{"property": "how strain changes a point defect's energies", "host": "germanium", "formula": "Ge", "defect": "S on a site of Ge", "symbol": "S_Ge", "method": "Plane-wave PAW DFT, in a supercell of 256 sites with one k-point away from Γ, Gaussian smearing of 0.01 eV and no symmetry, at 0 K and without vibrations, dispersion or spin–orbit coupling. Each charge starts from its own lowest site, structure and spin, which a search of many sites, rebonded shapes and random moves had found in r²SCAN and HSE06, without strain and with an older build. Other low shapes or spins were tried again here, and any that came lower was taken. HSE06 relaxed the atoms to 0.005 eV/Å without strain, and to 0.01 at each strain of the series. DD-r²SCAN and r²SCAN each moved the atoms again, without strain. Each method has its own lattice and elastic constants, and its cutoff's middle is 390 eV in HSE06, 450 eV in DD-r²SCAN and 450 eV in r²SCAN. DD-r²SCAN is a dielectric-dependent global hybrid on r²SCAN, whose 5.8% of exact exchange is the inverse of r²SCAN's optical permittivity. Each relaxed cell was searched for lower electronic states, with an open shell's net spin held. A strained one starts from the unstrained structure and magnetic order, so another form may come lower under strain. Dipoles come from the stress less the perfect supercell's, averaged over the defect's own symmetry. Charged formation energies have Kumagai and Oba's correction, with r²SCAN's static permittivity and its slope in the strain. Their dipoles take the band edge's own slope, in place of the program's estimated offset.", "known_error": "Against measurements, and as a share of their mean size, HSE06 missed the volumes of 12 dopants in Si, Ge, GaAs and diamond by 20% on average, the pressure shifts of 16 levels in Si, Ge, GaAs and InP by 19%, and the traceless dipoles of 6 defects in Si and diamond by 26%, with every clear sign right. Most of those levels' shifts are largely the band's own. No other host was checked, and so no oxide or nitride.", "definitions": "Strain and stress are positive in tension. The conventional cell's a lies along x and its b in the plane of x and y, and tensors are listed as xx, yy, zz, yz, xz and xy. The elastic dipole is minus the formation energy's slope in the strain, with the atoms' chemical potentials fixed. The relaxation volume is that energy's slope in the pressure, where 1 Å³ is 6.24 meV/GPa. It's the crystal's change of volume at a fixed number of sites. An atom's listed neighbours are only its nearest, and may leave out bonds that are over about a tenth longer. A charged defect's values depend on where its electrons go, and have the Fermi level tied to the valence band's top unless they name the conduction band. Where a strain splits either edge, dipoles and slopes take its mean, while the series takes the highest valence state and the lowest conduction one. Germanium's gap and conduction edge are taken at L, as in the real crystal, though a method can put Γ lower. Under biaxial strain the crystal is a film on the named plane with a free face, and under uniaxial stress a bar along the named direction with free sides, both by linear elasticity. Slopes are for the printed orientation under each equivalent plane or direction. The series takes at each sign the one that lowers the energy most, as if the defect could turn. Each charge is oriented and turned by itself, so the difference of two charges' printed slopes needn't be a level's.", "notes": ["In this host relaxation volumes, and the slopes that follow from them, depend on the supercell's size. In r²SCAN a larger supercell changed 9 of 13 tested states' relaxation volumes in this host by 12 to 36%."], "host_crystal": {"space_group": "Fd-3m", "a_b_c_Å": {"HSE06": [5.686, 5.686, 5.686], "DD-r²SCAN": [5.667, 5.667, 5.667], "r²SCAN": [5.676, 5.676, 5.676]}, "volume_per_atom_Å3": {"HSE06": 22.98, "DD-r²SCAN": 22.75, "r²SCAN": 22.86}, "bulk_modulus_GPa": {"HSE06": 72, "DD-r²SCAN": 74, "r²SCAN": 72}, "elastic_constants_in_HSE06_GPa": {"C11": 128, "C12": 44, "C44": 68}, "band_gap_eV": {"HSE06": 0.74, "DD-r²SCAN": 0.67, "r²SCAN": 0.43}, "gap_under_pressure_meV_per_GPa": {"HSE06": 50.6, "DD-r²SCAN": 48.3, "r²SCAN": 46.5}, "dipole_to_add_per_unit_charge_for_the_conduction_band_in_HSE06_eV": [3.7, 3.7, 3.7, 0.0, 0.0, 0.0]}, "states": [{"charge": 2, "net_spin_μB": 0, "structure_in_HSE06": {"point_group_within_0.04_Å": "-43m", "in_words": "One S has 4 Ge at 2.53 Å, and lies on a site of Ge, which in the perfect crystal has 4 neighbours at a mean 2.46 Å.", "nearest_atoms_Å": ["S 0.00 0.00 0.00", "Ge 1.46 -1.46 -1.46", "Ge -1.46 1.46 -1.46", "Ge -1.46 -1.46 1.46", "Ge 1.46 1.46 1.46"]}, "Bader_charges_and_volumes_in_HSE06": "S -0.84 e and 26.9 Å³", "elastic_dipole_eV": {"HSE06": [1.8, 1.8, 1.8, 0.0, 0.0, 0.0], "DD-r²SCAN": [2.1, 2.1, 2.1, 0.0, 0.0, 0.0], "r²SCAN": [2.2, 2.2, 2.2, 0.0, 0.0, 0.0]}, "relaxation_volume_Å3": {"HSE06": 4.0, "DD-r²SCAN": 4.6, "r²SCAN": 5.0}, "relaxation_volume_with_the_Fermi_level_at_the_conduction_band_Å3": {"HSE06": 20.2, "DD-r²SCAN": 20.1, "r²SCAN": 19.9}, "slopes_of_the_formation_energy": {"meV_per_%_of_biaxial_strain": {"(0 0 1), (0 1 0), (1 0 0)": {"HSE06": -24, "DD-r²SCAN": -27, "r²SCAN": -29}}, "meV_per_%_of_strain_under_uniaxial_stress": {"[1 1 0], [1 -1 0], [1 0 -1], [0 1 1], [1 0 1], [0 1 -1]": {"HSE06": -12, "DD-r²SCAN": -13, "r²SCAN": -14}}}}, {"charge": 1, "net_spin_μB": 1, "structure_in_HSE06": {"point_group_within_0.04_Å": "-43m", "in_words": "One S has 4 Ge at 2.54 Å, and lies on a site of Ge, which in the perfect crystal has 4 neighbours at a mean 2.46 Å.", "nearest_atoms_Å": ["S 0.00 0.00 0.00", "Ge -1.47 1.47 -1.47", "Ge -1.47 -1.47 1.47", "Ge 1.47 1.47 1.47", "Ge 1.47 -1.47 -1.47"]}, "Bader_charges_and_volumes_in_HSE06": "S -0.77 e and 26.5 Å³", "elastic_dipole_eV": {"HSE06": [2.4, 2.4, 2.4, 0.0, 0.0, 0.0], "DD-r²SCAN": [2.7, 2.7, 2.7, 0.0, 0.0, 0.0], "r²SCAN": [2.8, 2.8, 2.8, 0.0, 0.0, 0.0]}, "relaxation_volume_Å3": {"HSE06": 5.2, "DD-r²SCAN": 5.8, "r²SCAN": 6.4}, "relaxation_volume_with_the_Fermi_level_at_the_conduction_band_Å3": {"HSE06": 13.4, "DD-r²SCAN": 13.5, "r²SCAN": 13.8}, "slopes_of_the_formation_energy": {"meV_per_%_of_biaxial_strain": {"(0 0 1), (0 1 0), (1 0 0)": {"HSE06": -31, "DD-r²SCAN": -35, "r²SCAN": -37}}, "meV_per_%_of_strain_under_uniaxial_stress": {"[1 1 0], [1 -1 0], [1 0 -1], [0 1 1], [1 0 1], [0 1 -1]": {"HSE06": -15, "DD-r²SCAN": -17, "r²SCAN": -18}}}}, {"charge": 0, "net_spin_μB": 0, "structure_in_HSE06": {"point_group_within_0.04_Å": "3m", "in_words": "One S has 3 Ge at 2.39 Å, and lies 1.06 Å from a site of Ge, which in the perfect crystal has 4 neighbours at a mean 2.46 Å.", "nearest_atoms_Å": ["S 0.00 0.00 0.00", "Ge 0.90 -2.02 -0.90", "Ge 0.90 0.90 2.02", "Ge -2.02 0.90 -0.90"]}, "Bader_charges_and_volumes_in_HSE06": "S -0.88 e and 24.8 Å³", "elastic_dipole_eV": {"HSE06": [1.1, 1.1, 1.1, -4.2, -4.2, 4.2], "DD-r²SCAN": [1.5, 1.5, 1.5, -4.3, -4.3, 4.3], "r²SCAN": [1.6, 1.6, 1.6, -4.1, -4.1, 4.1]}, "relaxation_volume_Å3": {"HSE06": 2.3, "DD-r²SCAN": 3.2, "r²SCAN": 3.5}, "slopes_of_the_formation_energy": {"meV_per_%_of_biaxial_strain": {"(0 0 1), (0 1 0), (1 0 0)": {"HSE06": -14, "DD-r²SCAN": -19, "r²SCAN": -21}}, "meV_per_%_of_strain_under_uniaxial_stress": {"[1 1 0], [1 0 -1], [0 1 -1]": {"HSE06": -49, "DD-r²SCAN": -53, "r²SCAN": -52}, "[1 -1 0], [0 1 1], [1 0 1]": {"HSE06": 36, "DD-r²SCAN": 34, "r²SCAN": 32}}}}], "levels": [{"transition": "(+2/+1)", "notes": ["In r²SCAN it lies outside the gap."], "above_the_valence_band_eV": {"HSE06": 0.23, "DD-r²SCAN": 0.12, "r²SCAN": -0.03}, "growth_of_its_distance_from_the_valence_band_meV_per_GPa": {"HSE06": 8, "DD-r²SCAN": 8, "r²SCAN": 8}, "growth_of_its_distance_from_the_conduction_band_meV_per_GPa": {"HSE06": 43, "DD-r²SCAN": 41, "r²SCAN": 38}}, {"transition": "(+1/0)", "above_the_valence_band_eV": {"HSE06": 0.48, "DD-r²SCAN": 0.44, "r²SCAN": 0.36}, "growth_of_its_distance_from_the_valence_band_meV_per_GPa": {"HSE06": -18, "DD-r²SCAN": -16, "r²SCAN": -18}, "growth_of_its_distance_from_the_conduction_band_meV_per_GPa": {"HSE06": 69, "DD-r²SCAN": 65, "r²SCAN": 64}}], "agreement_of_the_methods": "Each of the defect's volumes and slopes has 3 methods. Of the 16 that aren't close to zero, they agree on every sign, and their range is a median 14% of the largest size. They agree on the order of the charges' volumes.", "series_in_HSE06": {"hydrostatic_pressure": {"volume_change_%": [-1.5, 0.0, 1.5], "pressure_GPa": [1.13, 0.0, -1.04], "band_gap_eV": [0.796, 0.74, 0.686], "charge_+2": {"change_in_formation_energy_meV": [25, 0, -26], "the_same_at_the_conduction_band_meV": [136, 0, -135], "mean_distance_from_S_to_its_4_nearest_Ge_Å": [2.516, 2.532, 2.548]}, "charge_+1": {"change_in_formation_energy_meV": [33, 0, -35], "the_same_at_the_conduction_band_meV": [89, 0, -90], "mean_distance_from_S_to_its_4_nearest_Ge_Å": [2.526, 2.539, 2.552]}, "charge_0": {"change_in_formation_energy_meV": [13, 0, -18], "mean_distance_from_S_to_its_3_nearest_Ge_Å": [2.377, 2.389, 2.401]}, "(+2/+1)_above_the_valence_band_eV": [0.238, 0.23, 0.221], "(+1/0)_above_the_valence_band_eV": [0.457, 0.477, 0.494]}, "biaxial_strain_on_(0 0 1)_unless_another_is_named": {"strain_%": [-2.0, -1.0, 0.0, 1.0, 2.0], "stress_GPa": [-3.05, -1.47, 0.0, 1.36, 2.62], "volume_change_per_unit_strain": 1.3, "band_gap_eV": [0.715, 0.735, 0.74, 0.598, 0.45], "rise_of_the_valence_top_beyond_its_mean_slope_meV": [101, 48, 0, 91, 179], "what_spin–orbit_coupling_would_add_to_that_rise_meV": [1, 0, 0, -35, -54], "charge_+2": {"change_in_formation_energy_meV": [230, 114, 0, 155, 296], "the_same_at_the_conduction_band_meV": [179, 103, 0, -130, -285], "mean_distance_from_S_to_its_4_nearest_Ge_Å": [2.504, 2.518, 2.532, 2.546, 2.561]}, "charge_+1": {"change_in_formation_energy_meV": [131, 71, 0, 54, 93], "the_same_at_the_conduction_band_meV": [106, 66, 0, -88, -197], "mean_distance_from_S_to_its_4_nearest_Ge_Å": [2.514, 2.526, 2.539, 2.551, 2.564]}, "charge_0": {"change_in_formation_energy_meV": [-13, 4, 0, -23, -63], "mean_distance_from_S_to_its_3_nearest_Ge_Å": [2.371, 2.379, 2.389, 2.398, 2.408]}, "(+2/+1)_above_the_valence_band_eV": [0.131, 0.187, 0.23, 0.129, 0.027], "(+1/0)_above_the_valence_band_eV": [0.333, 0.41, 0.477, 0.4, 0.321]}, "uniaxial_stress_along_[1 1 0]_unless_another_is_named": {"strain_%": [-1.0, 0.0, 1.0], "stress_GPa": [-1.42, 0.0, 1.35], "volume_change_per_unit_strain": 0.64, "band_gap_eV": [0.639, 0.74, 0.616], "rise_of_the_valence_top_beyond_its_mean_slope_meV": [68, 0, 44], "what_spin–orbit_coupling_would_add_to_that_rise_meV": [-27, 0, -12], "charge_+2": {"change_in_formation_energy_meV": [145, 0, 74], "the_same_at_the_conduction_band_meV": [-58, 0, -175], "mean_distance_from_S_to_its_4_nearest_Ge_Å": [2.525, 2.532, 2.539]}, "charge_+1": {"change_in_formation_energy_meV": [74, 0, 19], "the_same_at_the_conduction_band_meV": [-28, 0, -106], "mean_distance_from_S_to_its_4_nearest_Ge_Å": [2.532, 2.539, 2.545]}, "charge_0": {"direction": ["[1 -1 0]", null, "[1 1 0]"], "change_in_formation_energy_meV": [-39, 0, -55], "mean_distance_from_S_to_its_3_nearest_Ge_Å": [2.381, 2.389, 2.39]}, "(+2/+1)_above_the_valence_band_eV": [0.159, 0.23, 0.175], "(+1/0)_above_the_valence_band_eV": [0.364, 0.477, 0.404]}}, "run_times": ["HSE06 relaxation and search for lower states of the perfect supercell, in the DFT code (256 atoms): 84 s on one H200.", "HSE06 relaxation and search for lower states, in the DFT code, 3 runs (256 atoms): 89 to 110 s each on one H100.", "HSE06 relaxations and searches for lower states under strain of the perfect supercell, in the DFT code, 4 runs (256 atoms): 146 to 266 s each on one H200.", "HSE06 relaxations and searches for lower states under strain, in the DFT code, 3 runs (256 atoms): 626 to 670 s each on one H100.", "r²SCAN relaxation and search for lower states of the perfect supercell, in the DFT code (256 atoms): 252 s on 32 vCPUs (AMD EPYC).", "r²SCAN relaxation, in the DFT code, 2 runs (256 atoms): 501 to 553 s each on 16 vCPUs (AMD EPYC 9755).", "DD-r²SCAN relaxation and search for lower states of the perfect supercell, in the DFT code (256 atoms): 108 s on one H200.", "DD-r²SCAN relaxation and search for lower states, in the DFT code, 3 runs (256 atoms): 104 to 147 s each on one H100.", "r²SCAN relaxation and search for lower states, in the DFT code, 3 runs (256 atoms): 433 to 1,458 s each on 32 vCPUs (AMD EPYC 9755)."]}